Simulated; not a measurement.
{"material": "amorphous Si₅₈Mg₂₂Ta₂₀ oxynitride with 23% N", "family": "silicate, aluminate and oxynitride glasses", "design": {"Al": 0, "Mg": 22, "Sr": 0, "La": 0, "Y": 0, "Sc": 0, "Ta": 20, "Ti": 0, "nitrogen": 23}, "nominal_atomic_percent": {"Si": 21.59, "Mg": 8.19, "Ta": 7.45, "O": 48.33, "N": 14.44}, "method": "One small cell of this glass, which a learned potential quenched from the melt. r²SCAN in the DFT code relaxed the atoms without spin, in a cell whose volume the potential had set, and HSE06 was run on the result. A gap lies between a cell's highest filled and lowest empty levels at Γ, so tail and defect states count. The formation energy is from the elements' crystals and O₂ and N₂ molecules, with no correction. The quench is many orders of magnitude faster than any real melt's, and the glass has no hydrogen or pores, so a deposited film may be denser or lighter. This composition may crystallise, unmix or lose nitrogen when it is really melted.", "check_against_measurements": "None of these values has been checked against measurements.", "atoms_in_the_cell": {"Mg": 6, "N": 12, "O": 39, "Si": 18, "Ta": 6}, "shows_crystalline_order": false, "formation_energy_ev_per_atom": -2.424, "r2scan_gap_ev": 2.872, "hse06_gap_ev": 3.802, "relaxation": {"converged": true, "steps": 9, "energy_change_ev": -0.243, "largest_force_left_ev_per_angstrom": 0.02}, "structure_from_the_learned_potential": {"cubic_cell_side_angstrom": 10.308, "positions_angstrom": {"Mg": [[8.658, 2.104, 4.188], [4.109, 6.579, 4.113], [0.09, 4.507, 6.064], [9.652, 7.394, 8.157], [5.612, 6.622, 1.212], [8.754, 0.967, 0.94]], "N": [[9.063, 5.247, 2.07], [6.186, 1.318, 7.648], [3.458, 10.305, 8.995], [0.615, 8.691, 5.741], [5.835, 7.989, 5.581], [3.962, 3.971, 1.54], [5.066, 8.831, 1.299], [7.724, 9.956, 2.164], [1.735, 5.422, 9.89], [10.001, 8.401, 2.161], [2.658, 6.535, 5.478], [7.423, 7.533, 0.73]], "O": [[0.41, 0.294, 0.387], [8.982, 3.309, 0.06], [5.374, 2.081, 2.772], [5.358, 8.712, 8.177], [0.203, 8.055, 10.046], [5.428, 0.155, 4.623], [0.339, 6.289, 6.879], [5.286, 2.052, 0.112], [1.382, 1.337, 5.333], [4.142, 6.171, 10.197], [6.117, 6.21, 7.574], [3.92, 2.164, 5.057], [5.889, 6.634, 3.246], [6.648, 4.025, 1.324], [0.475, 0.355, 7.85], [2.194, 3.904, 5.795], [8.16, 7.97, 4.05], [1.329, 4.712, 2.509], [9.34, 5.852, 9.565], [2.85, 7.664, 8.398], [2.617, 2.029, 7.51], [3.353, 5.125, 7.821], [9.385, 0.107, 4.144], [3.634, 9.376, 6.379], [2.271, 9.06, 1.466], [7.963, 8.136, 7.521], [7.288, 5.75, 5.282], [10.282, 3.64, 7.745], [3.772, 8.713, 3.791], [8.669, 1.537, 6.247], [4.796, 4.876, 5.696], [9.8, 3.783, 4.342], [8.517, 2.444, 2.301], [3.372, 6.85, 2.267], [7.049, 3.769, 6.98], [6.973, 10.127, 10.069], [6.661, 2.327, 4.991], [0.221, 6.254, 4.328], [1.375, 2.678, 9.914]], "Si": [[6.731, 9.115, 1.106], [3.039, 6.153, 9.02], [6.863, 7.111, 4.443], [3.719, 8.962, 7.965], [6.306, 5.083, 6.414], [8.275, 3.802, 1.477], [8.809, 9.191, 3.156], [5.294, 1.717, 4.321], [0.706, 9.09, 0.953], [3.215, 5.167, 6.219], [2.56, 2.292, 5.918], [5.315, 3.018, 1.438], [6.443, 7.802, 7.259], [1.031, 7.057, 5.583], [10.238, 4.985, 3.337], [3.668, 8.529, 2.12], [7.181, 2.161, 6.604], [4.653, 9.16, 5.119]], "Ta": [[1.776, 1.095, 8.967], [0.163, 4.191, 9.423], [5.48, 0.632, 9.18], [0.033, 0.112, 5.927], [2.726, 5.249, 1.331], [9.15, 6.939, 0.908]]}}, "structure_relaxed_by_dft": {"cubic_cell_side_angstrom": 10.308, "positions_angstrom": {"Mg": [[8.662, 2.128, 4.243], [4.136, 6.563, 4.088], [0.121, 4.526, 6.071], [9.632, 7.354, 8.202], [5.625, 6.639, 1.189], [8.815, 1.028, 0.958]], "N": [[9.001, 5.235, 2.1], [6.164, 1.342, 7.68], [3.432, 10.275, 8.998], [0.695, 8.723, 5.652], [5.846, 7.977, 5.577], [3.971, 3.989, 1.635], [5.08, 8.823, 1.281], [7.694, 10.032, 2.153], [1.744, 5.387, 9.876], [9.94, 8.436, 2.109], [2.666, 6.502, 5.441], [7.437, 7.579, 0.728]], "O": [[0.45, 0.26, 0.334], [8.988, 3.261, 0.113], [5.373, 2.059, 2.785], [5.385, 8.737, 8.187], [0.235, 8.0, 10.054], [5.453, 0.137, 4.617], [0.341, 6.345, 6.854], [5.223, 2.021, 0.147], [1.353, 1.341, 5.315], [4.141, 6.157, 10.206], [6.15, 6.245, 7.591], [3.916, 2.127, 5.086], [5.912, 6.62, 3.227], [6.635, 3.977, 1.3], [0.459, 0.294, 7.834], [2.211, 3.888, 5.8], [8.141, 7.99, 4.021], [1.274, 4.772, 2.456], [9.333, 5.836, 9.579], [2.894, 7.62, 8.355], [2.563, 1.981, 7.502], [3.403, 5.102, 7.808], [9.324, 0.105, 4.18], [3.657, 9.363, 6.377], [2.274, 9.043, 1.463], [7.992, 8.18, 7.496], [7.31, 5.776, 5.292], [10.231, 3.717, 7.776], [3.8, 8.692, 3.786], [8.657, 1.612, 6.283], [4.821, 4.916, 5.677], [9.817, 3.803, 4.364], [8.502, 2.443, 2.364], [3.395, 6.851, 2.258], [7.044, 3.805, 7.011], [6.976, 10.15, 10.037], [6.629, 2.342, 5.023], [0.218, 6.267, 4.311], [1.357, 2.634, 9.871]], "Si": [[6.73, 9.163, 1.091], [3.05, 6.115, 9.014], [6.865, 7.109, 4.427], [3.734, 8.944, 7.963], [6.318, 5.124, 6.422], [8.255, 3.78, 1.517], [8.762, 9.224, 3.136], [5.29, 1.703, 4.339], [0.714, 9.062, 0.929], [3.241, 5.155, 6.21], [2.544, 2.272, 5.922], [5.292, 3.003, 1.457], [6.468, 7.834, 7.251], [1.05, 7.047, 5.545], [10.211, 4.998, 3.333], [3.683, 8.524, 2.106], [7.166, 2.197, 6.63], [4.668, 9.146, 5.112]], "Ta": [[1.734, 1.033, 8.971], [0.152, 4.182, 9.466], [5.459, 0.617, 9.194], [0.034, 0.078, 5.897], [2.739, 5.265, 1.32], [9.142, 6.93, 0.933]]}}, "run_times": ["a learned potential's quench at 7 K/ps in LAMMPS, 4 melts to a run, 4 runs (400 to 403 atoms): 3,202 to 3,856 s each on 4 vCPUs (AMD EPYC).", "a learned potential's quench of 6 small cells in LAMMPS (83 atoms): 223 s on 4 vCPUs (AMD EPYC).", "r²SCAN relaxation, 6 runs (81 to 83 atoms): 45 to 80 s each on 16 vCPUs (Intel Xeon).", "r²SCAN single point, 6 runs (81 to 83 atoms): 7 to 13 s each on 16 vCPUs (Intel Xeon).", "HSE06 single point, 6 runs (81 to 83 atoms): 16 to 41 s each on 16 vCPUs (Intel Xeon)."]}